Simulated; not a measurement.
{"formula": "ScTi2Ir9", "space_group": "P4/mmm", "property": "Bader charges", "method": {"name": "r²SCAN, with Bader's analysis of the density", "program": "our DFT code", "known_error": "In our tests on over 100 crystals, our DFT code's and VASP's mean charges of an element differed by 0.01 e in the median, and by about 0.3 e at most, in perchlorates, where our DFT code's match a calculation with all the electrons."}, "notes": ["Sites are numbered by element in the order of the structure's list, and are given only where an element's atoms differ by 0.05 e or more.", "A Bader charge is not an oxidation state: in a salt it's usually smaller, and in an alloy it also counts how the atoms share the space.", "Our own script averages the atoms' charges, and gives any maximum of the density on a bond between two like atoms of a non-metal or metalloid to those atoms.", "Electrons between the atoms, as in an electride, count as an atom's unless the density has a maximum there.", "The values leave out spin–orbit coupling."], "values": {"mean_charges_e": {"Sc": 1.64, "Ti": 1.64, "Ir": -0.55}, "charges_of_unlike_sites_e": {"Ir1": -0.61, "Ir2": -0.54, "Ir3": -0.51, "Ir4": -0.55}, "mean_basin_volumes_Å3": {"Sc": 8.7, "Ti": 8.3, "Ir": 16.6}}, "structure": {"cell": {"a": 3.873, "c": 11.623}, "sites": [["Sc", "1a", 0, 0, 0], ["Ti", "2g", 0, 0, 0.3336], ["Ir", "1c", 0.5, 0.5, 0], ["Ir", "2e", 0, 0.5, 0.5], ["Ir", "2h", 0.5, 0.5, 0.3356], ["Ir", "4i", 0, 0.5, 0.173]], "relaxed_in": "r²SCAN", "starting_structure": "a guess, made by putting other elements into another crystal's structure, and relaxing or resizing it with learned potentials"}, "ground_state": {"method": "r²SCAN", "program": "our DFT code", "energy_above_hull_meV_per_atom": 7, "magnetic_order": "none"}, "run_times": {"this_property": ["Our DFT code, r²SCAN single point with Bader charges (12 atoms, 486 k-points): 33 s on 4 vCPUs (AMD EPYC)."]}}